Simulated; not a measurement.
{"reaction": "Ni(CH2CHCH2)Cp + BH3 → NiHCp + BH2CH2CHCH2", "what": "Exchange of ligands in the gas: CH2CHCH2 on Ni changes places with H on the B of BH3.", "abbreviations": {"Cp": "cyclopentadienyl, C5H5", "CH2CHCH2": "allyl"}, "about": "One reaction of two uncharged molecules in the gas. The first is a precursor for atomic layer or chemical vapour deposition, a fragment of one or the product of its earlier exchanges, and the other a co-reactant, etchant, by-product or radical that it may meet. Such reactions run where doses overlap, and are only analogues of those on a surface. The reaction was listed by rule, so the same pair may react faster in another way, and its molecules may never have been made. Each is taken as a monomer, though some, such as BH3 and many of Al's, dimerise. Formulas show which atoms are joined, and no multiple bonds.", "method": {"program": "PySCF 2.15.1, in Gaussian basis sets with density fitting. Elements beyond Kr have scalar-relativistic core potentials, and lighter ones no relativity.", "search": "The learned potential OrbMol-v2 searched each molecule's shapes, conformers and spins. It sought the path from random guesses with the bonds half made, and by drawing the free molecules together, and followed each saddle down on both sides. Isomers of one complex are taken to interconvert freely.", "structures": "The lowest few forms of each molecule and the lowest path's saddles were relaxed in ωB97X-D3(BJ), in def2-TZVP with def2-SVP on C and H. So were that path's intermediates, and the reactants' complex and the deepest one where the potential binds them by over 34 kJ/mol, in one whole spin. That functional also gave the harmonic vibrations (by finite differences), the dipoles, the Mayer bond orders and the Hirshfeld charges, whose free atoms are spherical, spin-restricted Hartree–Fock ones.", "energies": "Single points on those structures in def2-TZVPD, with no counterpoise correction. ωB97M-V is the main method, and each molecule has the spin that is lowest in it. Open shells are unrestricted, and so is a singlet saddle, pair's complex or molecule with a partly filled d shell, where ωB97X-D3(BJ) finds that lower. Those states were tested for stability only in that functional, from which the others start. The d⁰ molecules of Cr, Ru and Os were tested too, unless a doubt says otherwise, but are taken as open shells only where all four functionals prefer that by 8 kJ/mol or more, since exact exchange favours it. Other singlet molecules are restricted and untested. r²SCAN has no exact exchange, and usually puts barriers too low. Spin–orbit coupling is left out, but for the levels of free O, OH and halogen atoms, which are from separate first-order PBE0 runs in our DFT code.", "CCSD(T)": "On restricted Hartree–Fock orbitals with a frozen core, in def2-TZVPP, plus MP2's change on going to def2-QZVPP. It isn't extrapolated to a complete basis. Transition metals' outer s and p shells, and the d shells of Ga to Br and In to I, are correlated in these valence bases with no counterpoise correction, which overbinds their saddles and complexes (by up to 26 kJ/mol, or 39%, in a few tests in MP2).", "thermal_terms": "Ideal gases at 1 bar, of rigid rotors with unscaled harmonic vibrations, each in one conformer. The entropy of modes under about 100 cm⁻¹ is damped by Grimme's formula. All the methods share these terms.", "rates": "Transition-state theory from the free reactants over each saddle, with Eckart's tunnelling. That is in series with their meeting, as hard spheres 5 Å across, and with the products' parting, by detailed balance with such a meeting (or for a single product, with its falling apart at kT/h). They're forward rates, in the limit of high pressure, with any complex in a steady state. An error of 10 kJ/mol changes one eightfold at 300 °C. The shared entropies' error can be tenfold too, and isn't in the spread."}, "known_errors": ["Against measurements on small molecules, ωB97M-V missed three of our five marks. Its reaction enthalpies are off by 7 kJ/mol on average (8%) in 27 cases with no transition metal, which passed, and by 20 (24%) in 14 with one, which missed. Its 16 rates of abstraction are off threefold on average, which passed. Its 12 other rates are off twentyfold, and their changes between like cases by 106%, which missed. The worst are its only two of transition metals: Ti(NMe2)4 with NH3 is ten million times too slow, for no known reason, and Fe(CO)4 with H2, which changes spin, 20,000 times too fast. Its 20 activation energies are off by 7 kJ/mol (42%), which missed. In that order CCSD(T), which lacks that Ti case, is off by 6%, 16%, elevenfold, eightfold and 21%. Four more cases have no calculated rate. Nearly all the rates are of silanes and germanes, and none is of Mo, W, Ru, Rh or Ir, nor of an exchange between centres, a silylation, an addition to an oxo or a transfer of O.", "In 47 random cases with a rate, most of them small, a separate search from other random starts gave one over ten times higher in 1 (2%), by 300,000 times, and over ten times lower in 2.", "DFT refines only the potential's lowest saddle for a stage, unless that fails. "], "molecules": {"Ni(CH2CHCH2)Cp": {"spin": "singlet", "reacting_bonds": ["Ni–C 1.94 Å, order 0.55; summed over that group's 3 donor atoms, 1.96"], "charges_e": ["Ni +0.10"], "dipole_D": 0.98, "symmetry_number": 1}, "BH3": {"spin": "singlet", "reacting_bonds": ["B–H 1.20 Å, order 0.98"], "charges_e": ["B +0.18"], "dipole_D": 0.0, "symmetry_number": 6}, "NiHCp": {"spin": "triplet", "other_spins_over_it_kJ_mol": {"singlet, as one determinant that mixes spins (⟨S²⟩ is 0.81 in ωB97M-V), so the pure spin's gap can be twice this": {"ωB97M-V": 37.1, "PW6B95-D3(BJ)": 34.8, "PBE0-D3(BJ)": 36.5, "r²SCAN-D4": 28.4}}, "reacting_bonds": ["Ni–H 1.54 Å, order 0.97"], "charges_e": ["Ni +0.21"], "dipole_D": 1.99, "symmetry_number": 1}, "BH2CH2CHCH2": {"spin": "singlet", "reacting_bonds": ["B–C 1.57 Å, order 1.07"], "charges_e": ["B +0.10"], "dipole_D": 1.34, "symmetry_number": 1}}, "reaction_enthalpy_at_298_K_kJ_mol": {"ωB97M-V": 72.7, "PW6B95-D3(BJ)": 72.5, "PBE0-D3(BJ)": 67.4, "r²SCAN-D4": 112.5, "CCSD(T)": 148.9, "range": "81.5 kJ/mol, 86% of their mean size", "signs": "agree"}, "of_which_zero_point_kJ_mol": -0.3, "reaction_entropy_at_298_K_J_mol_K": 61.3, "ωB97M-V_reaction_free_energy_at_1_bar_kJ_mol": {"100 °C": 49.7, "200 °C": 43.5, "300 °C": 37.3, "400 °C": 31.1}, "paths": [{"whole_spin": "singlet", "tries": 96, "path": "The lowest found. A lower one may exist.", "stages": [{"saddle_between": "the reactants' complex and an intermediate with both the old and the new bonds, by descents in DFT", "imaginary_mode_cm-1": "290i", "enthalpy_over_the_free_reactants_at_298_K_kJ_mol": {"ωB97M-V": 20.2, "PW6B95-D3(BJ)": 11.5, "PBE0-D3(BJ)": 5.4, "r²SCAN-D4": 7.7, "range": "14.8 kJ/mol, 132% of their mean size", "signs": "agree"}, "of_which_zero_point_kJ_mol": 7.6, "entropy_at_298_K_J_mol_K": -137.6, "parting": ["Ni–C 1.94 Å, order 0.53; summed over that group's 3 donor atoms, 1.81", "B–H 1.21 Å, order 0.86"], "forming": ["Ni–H 2.16 Å, order 0.11", "B–C 2.13 Å, order 0.36"], "other_bonds_between_the_two": ["Ni–B 2.48 Å, order 0.21"], "charge_on_the_first_reactants_atoms_e": 0.26, "spin_on_them": 0.03, "structure_Å": "Ni 0.00 0.00 0.00; C -2.01 -0.47 -0.06; H -2.49 -1.39 0.30; H -2.52 -0.05 -0.94; C -1.61 0.46 0.97; H -1.86 1.52 0.89; C -0.68 0.03 1.92; H -0.60 -1.04 2.18; H -0.27 0.74 2.64; C 1.99 -0.16 -0.80; H 2.59 -1.05 -0.64; C 1.05 0.05 -1.84; H 0.84 -0.64 -2.65; C 0.49 1.38 -1.70; H -0.24 1.83 -2.37; C 1.00 1.93 -0.53; H 0.73 2.90 -0.10; C 1.87 0.95 0.08; H 2.43 1.09 1.01; B -0.92 -2.26 -0.45; H -1.13 -2.31 -1.63; H -1.55 -3.01 0.25; H 0.23 -2.14 -0.08"}, {"no_barrier": "On the potential the free products can fall together into an intermediate with both the old and the new bonds with no barrier. ωB97X-D3(BJ) single points at 19 places on that approach, from +44 to -183 kJ/mol over those molecules in their lowest spins, show none over 4 kJ/mol, though one between two of them wouldn't show, and that functional and basis tend to bind more than ωB97M-V does."}], "lowest_complexes_found": [{"what": "an intermediate with both the old and the new bonds", "enthalpy_over_the_free_reactants_at_298_K_kJ_mol": {"ωB97M-V": -82.9, "PW6B95-D3(BJ)": -86.0, "PBE0-D3(BJ)": -99.3, "r²SCAN-D4": -95.1, "range": "16.4 kJ/mol, 18% of their mean size", "signs": "agree"}, "entropy_at_298_K_J_mol_K": -155.5, "parting": ["Ni–C 2.04 Å, order 0.60; summed over that group's 3 donor atoms, 1.15", "B–H 1.37 Å, order 0.50"], "forming": ["Ni–H 1.55 Å, order 0.50", "B–C 1.63 Å, order 0.99"], "other_bonds_between_the_two": ["Ni–B 2.32 Å, order 0.28"], "charge_on_the_first_reactants_atoms_e": 0.25}]}, {"whole_spin": "triplet", "tries": 88, "path": "The lowest found. A lower one may exist.", "stages": [{"no_barrier": "On the potential the free reactants can fall together into the products' complex with no barrier. ωB97X-D3(BJ) single points at 26 places on that approach, from +71 to -137 kJ/mol over those molecules in their lowest spins, show none over 4 kJ/mol, though one between two of them wouldn't show, and that functional and basis tend to bind more than ωB97M-V does."}]}], "rates": {"whole_spin": "triplet", "no_saddle": "The methods enter only by the reaction's free energy, so their agreement says nothing of the rate's error.", "°C": [100, 200, 300, 400], "log10_rate_constant_cm3_per_molecule_and_s": {"ωB97M-V": [-16.4, -14.2, -12.7, -11.7], "PW6B95-D3(BJ)": [-16.4, -14.2, -12.7, -11.7], "PBE0-D3(BJ)": [-15.7, -13.6, -12.3, -11.3], "r²SCAN-D4": [-22.0, -18.6, -16.4, -14.8], "CCSD(T)": [-27.1, -22.6, -19.7, -17.6], "range": [11.4, 9.0, 7.4, 6.3]}, "ωB97M-V_log10_chance_per_collision": [-7.2, -5.0, -3.6, -2.7], "ωB97M-V_limited_at_300_°C_by": "the products' parting, so this is only a ceiling, and the need to line up can make the real rate far lower"}, "doubts": ["Some of these results are doubtful; see the notes after them."], "notes_on_the_results": {"doubts": ["CCSD(T) is unsure for Ni(CH2CHCH2)Cp, whose T1 diagnostic is 0.048.", "CCSD(T) is unsure for NiHCp, whose T1 diagnostic is 0.051.", "The rate is the triplet path's, which the reactants in their lowest spins can reach only by a change of spin. That crossing wasn't calculated, and can make it far slower.", "The singlet path, which the reactants enter with no crossing, gives a log10 rate constant of -15.1 at 300 °C in ωB97M-V, which is what would remain if they never crossed on the way in."]}, "run_times": ["search over shapes, conformers and spins, with the learned potential OrbMol-v2, 4 runs (4 to 19 atoms): 12 to 191 s each on 4 vCPUs (AMD EPYC, Intel Xeon).", "ωB97X-D3(BJ) relaxations and vibrations, and single points in four functionals, in PySCF, 2 runs (12 to 19 atoms): 932 to 1,217 s each on 8 vCPUs (AMD EPYC, Intel Xeon).", "ωB97X-D3(BJ) relaxations and vibrations, and single points in four functionals, in PySCF, 2 runs (4 to 11 atoms): 14 to 222 s each on 4 vCPUs (AMD EPYC, Intel Xeon).", "search for a reaction's path, with the learned potential OrbMol-v2, 2 runs (23 atoms): 780 to 985 s each on 16 vCPUs (AMD EPYC, Intel Xeon).", "ωB97X-D3(BJ) saddle search and vibrations, and single points in four functionals, in PySCF (23 atoms): 8,751 s on 8 vCPUs (AMD EPYC).", "ωB97X-D3(BJ) single points along a path, in PySCF, 2 runs (23 atoms): 1,598 to 3,133 s each on 8 vCPUs (AMD EPYC, Intel Xeon).", "ωB97X-D3(BJ) relaxation of a complex, its vibrations, and single points in four functionals, in PySCF (23 atoms): 2,026 s on 8 vCPUs (AMD EPYC).", "CCSD(T) in a triple-zeta basis, and MP2 in that and a quadruple-zeta one, in PySCF (19 atoms): 6,221 s on 32 vCPUs (AMD EPYC).", "CCSD(T) in a triple-zeta basis, and MP2 in that and a quadruple-zeta one, in PySCF (4 atoms): 5 s on 4 vCPUs (AMD EPYC).", "CCSD(T) in a triple-zeta basis, and MP2 in that and a quadruple-zeta one, in PySCF (12 atoms): 10,033 s on 16 vCPUs (AMD EPYC).", "CCSD(T) in a triple-zeta basis, and MP2 in that and a quadruple-zeta one, in PySCF (11 atoms): 140 s on 8 vCPUs (Intel Xeon)."]}